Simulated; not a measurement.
{"material": "amorphous Al₅₀Si₅₀ oxynitride with 12% N", "family": "silicate, aluminate and oxynitride glasses", "design": {"Al": 50, "Mg": 0, "Sr": 0, "La": 0, "Y": 0, "Sc": 0, "Ta": 0, "Ti": 0, "nitrogen": 12}, "nominal_atomic_percent": {"Al": 18.86, "Si": 18.86, "O": 54.8, "N": 7.47}, "method": "One small cell of this glass, which a learned potential quenched from the melt. r²SCAN in the DFT code relaxed the atoms without spin, in a cell whose volume the potential had set, and HSE06 was run on the result. A gap lies between a cell's highest filled and lowest empty levels at Γ, so tail and defect states count. The formation energy is from the elements' crystals and O₂ and N₂ molecules, with no correction. The quench is many orders of magnitude faster than any real melt's, and the glass has no hydrogen or pores, so a deposited film may be denser or lighter. This composition may crystallise, unmix or lose nitrogen when it is really melted.", "check_against_measurements": "None of these values has been checked against measurements.", "atoms_in_the_cell": {"Al": 14, "N": 6, "O": 42, "Si": 15}, "shows_crystalline_order": false, "formation_energy_ev_per_atom": -2.718, "r2scan_gap_ev": 3.817, "hse06_gap_ev": 4.841, "relaxation": {"converged": true, "steps": 17, "energy_change_ev": -0.362, "largest_force_left_ev_per_angstrom": 0.028}, "structure_from_the_learned_potential": {"cubic_cell_side_angstrom": 9.955, "positions_angstrom": {"Al": [[0.733, 7.075, 4.436], [1.036, 0.338, 3.626], [0.885, 4.698, 7.078], [5.895, 4.992, 0.376], [3.176, 9.809, 0.208], [8.211, 6.114, 8.011], [4.03, 2.682, 0.497], [5.605, 6.308, 3.268], [8.0, 6.414, 1.063], [4.643, 3.658, 4.337], [4.889, 8.473, 4.694], [6.582, 2.285, 2.095], [5.116, 2.846, 7.278], [9.659, 3.003, 4.709]], "N": [[9.849, 1.212, 4.823], [4.167, 0.022, 8.644], [2.522, 1.86, 3.823], [7.4, 6.353, 6.34], [8.927, 0.16, 9.836], [0.545, 3.665, 3.176]], "O": [[6.979, 9.123, 8.285], [8.997, 6.789, 4.218], [6.436, 5.83, 1.844], [1.677, 7.055, 2.998], [2.546, 0.766, 6.415], [8.24, 3.849, 5.206], [4.035, 1.025, 1.358], [3.683, 7.331, 5.209], [2.517, 8.168, 7.338], [7.971, 3.219, 2.446], [3.257, 4.457, 3.692], [1.86, 4.73, 8.512], [4.286, 5.409, 9.85], [6.166, 4.108, 6.904], [0.717, 8.839, 4.878], [8.116, 8.083, 1.552], [9.235, 5.241, 1.293], [2.579, 9.527, 2.95], [6.079, 1.461, 7.435], [2.902, 8.219, 0.8], [4.333, 7.446, 2.866], [5.877, 4.922, 4.459], [3.771, 5.709, 7.253], [5.72, 3.226, 0.77], [8.078, 8.98, 5.412], [1.717, 0.788, 9.916], [4.828, 0.031, 3.939], [7.12, 0.629, 1.914], [6.376, 7.566, 4.255], [3.988, 3.217, 8.641], [9.916, 0.277, 2.079], [5.134, 2.36, 3.222], [7.206, 5.788, 9.464], [9.522, 9.834, 7.29], [8.992, 7.581, 8.618], [3.982, 2.871, 5.849], [9.874, 2.636, 0.714], [1.428, 6.155, 5.953], [1.285, 3.264, 5.964], [2.717, 3.323, 1.407], [4.888, 9.222, 6.46], [9.266, 4.825, 7.62]], "Si": [[9.396, 3.751, 1.863], [3.36, 9.545, 7.214], [2.881, 6.824, 6.468], [5.688, 9.932, 7.827], [3.43, 4.861, 8.626], [2.854, 7.934, 2.373], [7.069, 4.776, 5.771], [2.197, 3.489, 2.922], [9.481, 9.784, 5.665], [3.909, 0.969, 3.062], [0.262, 1.08, 0.524], [2.469, 2.165, 5.572], [7.799, 7.406, 5.098], [8.323, 9.655, 1.429], [8.632, 9.135, 8.48]]}}, "structure_relaxed_by_dft": {"cubic_cell_side_angstrom": 9.955, "positions_angstrom": {"Al": [[0.729, 7.105, 4.47], [1.011, 0.382, 3.623], [0.891, 4.619, 7.129], [5.91, 5.027, 0.356], [3.181, 9.812, 0.213], [8.243, 6.136, 7.991], [4.056, 2.725, 0.548], [5.561, 6.312, 3.274], [7.991, 6.435, 1.078], [4.639, 3.634, 4.336], [4.934, 8.491, 4.735], [6.604, 2.26, 2.1], [5.146, 2.837, 7.34], [9.135, 2.905, 4.221]], "N": [[9.671, 1.241, 4.681], [4.196, 9.925, 8.663], [2.52, 1.866, 3.87], [7.355, 6.379, 6.358], [8.964, 0.133, 9.796], [0.526, 3.666, 3.129]], "O": [[7.005, 9.096, 8.276], [9.0, 6.789, 4.248], [6.445, 5.797, 1.874], [1.655, 7.091, 3.017], [2.605, 0.705, 6.407], [8.053, 3.822, 5.184], [4.042, 1.034, 1.368], [3.752, 7.309, 5.226], [2.554, 8.135, 7.328], [8.105, 3.083, 2.575], [3.231, 4.445, 3.756], [1.818, 4.786, 8.614], [4.273, 5.393, 9.884], [6.152, 4.151, 7.027], [0.672, 8.902, 4.86], [8.178, 8.086, 1.569], [9.174, 5.202, 1.236], [2.581, 9.557, 2.95], [6.13, 1.468, 7.523], [2.855, 8.23, 0.796], [4.313, 7.447, 2.828], [5.796, 4.954, 4.506], [3.758, 5.673, 7.276], [5.787, 3.239, 0.774], [8.039, 8.97, 5.448], [1.752, 0.824, 9.891], [4.836, 0.043, 3.957], [7.162, 0.627, 1.868], [6.392, 7.573, 4.212], [3.981, 3.218, 8.681], [9.942, 0.328, 2.027], [5.149, 2.367, 3.2], [7.215, 5.869, 9.467], [9.497, 9.939, 7.233], [9.064, 7.611, 8.487], [4.12, 2.769, 5.841], [9.854, 2.645, 0.617], [1.447, 6.159, 5.948], [1.525, 3.23, 6.196], [2.733, 3.326, 1.468], [4.934, 9.229, 6.473], [9.247, 4.818, 7.58]], "Si": [[9.459, 3.742, 1.773], [3.401, 9.498, 7.226], [2.902, 6.785, 6.454], [5.718, 9.928, 7.849], [3.391, 4.863, 8.657], [2.832, 7.948, 2.37], [6.982, 4.814, 5.829], [2.183, 3.469, 2.982], [9.411, 9.846, 5.615], [3.875, 0.941, 3.075], [0.28, 1.079, 0.458], [2.554, 2.152, 5.642], [7.789, 7.404, 5.111], [8.382, 9.653, 1.399], [8.666, 9.158, 8.409]]}}, "run_times": ["a learned potential's quench at 7 K/ps in LAMMPS, 4 melts to a run, 4 runs (400 to 403 atoms): 3,384 to 3,427 s each on 4 vCPUs (Intel Xeon).", "a learned potential's quench of 6 small cells in LAMMPS (82 atoms): 209 s on 4 vCPUs (AMD EPYC).", "r²SCAN relaxation, 6 runs (77 to 82 atoms): 14 to 99 s each on 16 vCPUs (AMD EPYC, Intel Xeon).", "r²SCAN single point, 6 runs (77 to 82 atoms): 5 to 19 s each on 16 vCPUs (AMD EPYC, Intel Xeon).", "HSE06 single point, 6 runs (77 to 82 atoms): 11 to 22 s each on 16 vCPUs (AMD EPYC, Intel Xeon)."]}